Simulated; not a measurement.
{"property": "segregation of a dopant, solute or vacancy to a planar fault", "host": "ZnO", "host_structure": "wurtzite", "fault": "prismatic stacking fault on (1 1 -2 0), with a shift of 1/2[1 -1 0 1]", "guest": "Mg on a site of Zn, neutral", "series": ["Guests on sites of Zn at the prismatic stacking fault on (1 1 -2 0), with a shift of 1/2[1 -1 0 1] in wurtzite ZnO"], "definition": "A segregation energy is that of the cell with the guest at a site, less that with it at the reference, 12.2 Å from the fault's middle. A negative one means that the fault binds the guest. The record is for this charge alone, which needn't be the stable one.", "method": "r²SCAN, with plane waves and PAW, in a fixed periodic cell of 240 sites, in which the faults lie 24 Å apart and the guest 10.4 Å from its images. The learned potential PET-MAD, which knows no charge, relaxed 24 starts, with the guest or its neighbours pushed off each site. r²SCAN relaxed every atom, from each ideal site, shaken and without symmetry. The plane waves faded out smoothly about a cutoff of 540 eV, with Gaussian smearing of 0.01 eV, and energies are taken to zero width. The k-mesh was 2×2×1, shifted off Γ. The DFT code's search for lower electronic states ran on each final structure, and included magnetic ones. HSE06 and PBEsol repeated the main sites as single points on r²SCAN's structures, at 510 and 510 eV. The structures were scaled by 0.999 for PBEsol, which brings the pure host to that functional's own volume. There is no spin–orbit coupling, and no vibration or temperature. Neighbours are listed out to 2.40 Å, or to 1.22 times the nearest one's distance if that is more.", "known_errors": "No segregation energy has been checked against a measurement. Wider or longer cells moved ten guests' energies by 0.003 eV (3%) on average, and at most by 0.019. A search with about three times the starts, and harder shakes, changed one of 32 cases drawn at random by over 0.01 eV: an interstitial H, by 0.08. None of those guests had a lone pair.", "segregation_energy_on_the_site_nearest_the_fault's_middle_eV": {"r2SCAN": 0.039, "HSE06": 0.037, "PBEsol": 0.032}, "agreement": "The methods agree on the sign. They span 0.007, or 19% of their mean size.", "lowest_site_near_the_fault": {"height_ang": 2.52, "segregation_energy_eV": {"r2SCAN": -0.016, "HSE06": -0.015, "PBEsol": -0.012}}, "sites": [{"height_ang": 0.93, "segregation_energy_eV": {"r2SCAN": 0.039, "HSE06": 0.037, "PBEsol": 0.032}, "r2SCAN": {"without_the_guest": {"neighbours_ang": "1 O at 1.932, 1 O at 1.970, 1 O at 1.975, 1 O at 2.062", "bader_charge_e": 1.28}, "neighbours_ang": "1 O at 1.943, 1 O at 1.966, 1 O at 1.971, 1 O at 2.016", "move_off_the_site_ang": 0.02, "bader_charge_e": 1.74, "gap_on_a_mesh_that_misses_the_band_edges_eV": 2.08}}, {"height_ang": 2.52, "segregation_energy_eV": {"r2SCAN": -0.016, "HSE06": -0.015, "PBEsol": -0.012}, "r2SCAN": {"without_the_guest": {"neighbours_ang": "1 O at 1.936, 1 O at 1.971, 2 O at 1.976", "bader_charge_e": 1.3}, "neighbours_ang": "1 O at 1.931, 1 O at 1.958, 2 O at 1.966", "move_off_the_site_ang": 0.01, "bader_charge_e": 1.74, "gap_on_a_mesh_that_misses_the_band_edges_eV": 2.08}}, {"height_ang": 4.15, "segregation_energy_eV": {"r2SCAN": -0.003}, "r2SCAN": {"without_the_guest": {"neighbours_ang": "2 O at 1.970, 2 O at 1.975", "bader_charge_e": 1.29}, "neighbours_ang": "3 O at 1.961, 1 O at 1.969", "move_off_the_site_ang": 0.01, "bader_charge_e": 1.74, "gap_on_a_mesh_that_misses_the_band_edges_eV": 2.08}}, {"height_ang": -5.77, "segregation_energy_eV": {"r2SCAN": 0.0}, "r2SCAN": {"without_the_guest": {"neighbours_ang": "3 O at 1.970, 1 O at 1.979", "bader_charge_e": 1.29}, "neighbours_ang": "3 O at 1.961, 1 O at 1.970", "move_off_the_site_ang": 0.01, "bader_charge_e": 1.74, "gap_on_a_mesh_that_misses_the_band_edges_eV": 2.08}}, {"height_ang": 10.62, "segregation_energy_eV": {"r2SCAN": 0.0}, "r2SCAN": {"without_the_guest": {"neighbours_ang": "3 O at 1.971, 1 O at 1.979", "bader_charge_e": 1.29}, "neighbours_ang": "3 O at 1.961, 1 O at 1.970", "move_off_the_site_ang": 0.01, "bader_charge_e": 1.74, "gap_on_a_mesh_that_misses_the_band_edges_eV": 2.08}}, {"height_ang": 12.24, "role": "the reference", "stands_at_eV": 0.0, "r2SCAN": {"without_the_guest": {"neighbours_ang": "3 O at 1.971, 1 O at 1.979", "bader_charge_e": 1.29}, "neighbours_ang": "3 O at 1.961, 1 O at 1.970", "move_off_the_site_ang": 0.01, "bader_charge_e": 1.74, "gap_on_a_mesh_that_misses_the_band_edges_eV": 2.08}}], "relaxation_volume_at_the_reference_from_the_cell's_pressure_r2SCAN_ang3": 0.0, "clean_fault_r2SCAN": {"energy_mJ_per_m2": 522, "expansion_along_the_normal_ang": 0.215, "volume_for_each_site_ang3": 11.92}, "perfect_crystal_r2SCAN": {"space_group": "P6_3mc (186)", "unstrained_cell_to_which_the_indices_refer": {"a_ang": 3.236, "b_ang": 3.236, "c_ang": 5.212, "alpha": 90.0, "beta": 90.0, "gamma": 120.0}, "bulk_modulus_at_fixed_shape_and_sites_GPa": 150, "unstrained_gap_eV": 1.26}, "structures_r2SCAN": {"about": "The atoms are those nearest the guest, in Å from it, with z along the fault's normal.", "cell_ang": [[10.423, 0.0, 0.0], [0.0, 11.208, 0.0], [-2.606, 0.0, 24.482]], "at_a_height_of_0.93_ang": ["Mg 0.000 0.000 0.000", "O 0.600 0.910 1.609", "O -1.966 0.041 -0.003", "O 0.616 0.046 -1.871", "O 0.613 -1.921 0.003", "Zn -0.007 -1.921 -1.882", "Zn 2.572 0.931 1.604", "Zn 2.585 0.009 -1.886", "Zn -0.027 2.773 1.606", "O 3.209 0.045 -0.004", "Zn -2.639 0.921 1.581", "Zn -2.620 0.019 -1.866", "Zn -0.036 -0.018 3.224", "Zn 2.587 -1.924 0.003", "Zn -2.623 -1.910 0.006", "Zn -0.029 -2.833 1.588", "O -1.980 -1.946 -1.865", "Zn -0.027 0.920 -3.465"], "at_the_reference": ["Mg 0.000 0.000 0.000", "O 0.614 0.931 1.613", "O 0.615 0.931 -1.613", "O 0.614 -1.862 0.000", "O -1.970 0.001 0.000", "Zn 2.592 -1.877 0.000", "Zn 2.592 0.940 1.626", "Zn 2.592 0.939 -1.626", "O 3.208 0.001 0.000", "Zn -2.619 -1.860 0.000", "Zn -2.619 0.931 1.611", "Zn -2.619 0.931 -1.611", "Zn -0.006 0.006 -3.237", "Zn -0.006 -2.807 -1.613", "Zn -0.006 2.800 -1.625", "Zn -0.006 -2.807 1.613", "Zn -0.006 0.006 3.237", "Zn -0.006 2.800 1.624"]}, "run_times": ["r²SCAN relaxation of the perfect crystal, in the DFT code (4 atoms): 13 s on 8 vCPUs (AMD EPYC).", "a search of a boundary's structures on the learned potential PET-MAD (60 atoms): 88 s on 16 vCPUs (AMD EPYC).", "r²SCAN relaxation of a fault, with single points of it and of the perfect crystal, in the DFT code (60 atoms): 965 s on 16 vCPUs (Intel Xeon).", "a search of a guest's sites and forms on the learned potential PET-MAD (240 atoms): 122 s on 16 vCPUs (AMD EPYC).", "r²SCAN runs of the wide cell without a guest, in the DFT code, 2 runs (240 atoms): 21 to 194 s each on 16 vCPUs (AMD EPYC).", "r²SCAN relaxation and single point of a guest at one site, in the DFT code, 6 runs (240 atoms): 445 to 881 s each on 16 vCPUs (AMD EPYC, Intel Xeon, Intel Xeon 6975P-C).", "HSE06 single points on r²SCAN's structures, in the DFT code (240 atoms): 94 s on one H100.", "PBEsol search for the perfect crystal's volume, in the DFT code (4 atoms): 4 s on 8 vCPUs (AMD EPYC).", "PBEsol single points on r²SCAN's structures, in the DFT code, 3 runs (240 atoms): 209 to 292 s each on 16 vCPUs (AMD EPYC, Intel Xeon)."]}